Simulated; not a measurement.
{"material": "amorphous La₅₅Si₃₅Ti₁₀ oxide", "family": "silicate, aluminate and oxynitride glasses", "design": {"Al": 0, "Mg": 0, "Sr": 0, "La": 55, "Y": 0, "Sc": 0, "Ta": 0, "Ti": 10, "nitrogen": 0}, "nominal_atomic_percent": {"La": 20.18, "Si": 12.84, "Ti": 3.67, "O": 63.3}, "method": "One small cell of this glass, which a learned potential quenched from the melt. r²SCAN in the DFT code relaxed the atoms without spin, in a cell whose volume the potential had set, and HSE06 was run on the result. A gap lies between a cell's highest filled and lowest empty levels at Γ, so tail and defect states count. The formation energy is from the elements' crystals and O₂ and N₂ molecules, with no correction. The quench is many orders of magnitude faster than any real melt's, and the glass has no hydrogen or pores, so a deposited film may be denser or lighter. This composition may crystallise or unmix when it is really melted.", "check_against_measurements": "None of these values has been checked against measurements.", "atoms_in_the_cell": {"La": 16, "O": 50, "Si": 10, "Ti": 3}, "shows_crystalline_order": false, "formation_energy_ev_per_atom": -3.434, "r2scan_gap_ev": 3.869, "hse06_gap_ev": 5.117, "relaxation": {"converged": true, "steps": 7, "energy_change_ev": -0.153, "largest_force_left_ev_per_angstrom": 0.031}, "structure_from_the_learned_potential": {"cubic_cell_side_angstrom": 10.523, "positions_angstrom": {"La": [[5.551, 10.377, 5.085], [6.529, 3.038, 7.806], [0.592, 5.239, 5.301], [6.09, 9.026, 1.635], [2.492, 1.907, 7.252], [2.01, 1.47, 3.581], [4.302, 6.101, 7.169], [2.315, 9.603, 0.485], [9.708, 10.42, 9.437], [0.728, 6.276, 9.232], [3.501, 5.582, 2.723], [7.057, 5.648, 0.637], [9.949, 7.934, 2.589], [5.82, 2.299, 1.967], [9.574, 1.703, 5.627], [1.494, 8.864, 6.392]], "O": [[9.961, 10.05, 1.307], [6.234, 2.368, 5.336], [1.622, 9.643, 2.856], [1.104, 0.58, 5.682], [5.726, 6.451, 2.453], [6.357, 8.396, 4.042], [0.854, 6.28, 1.214], [9.78, 8.278, 4.988], [7.869, 7.773, 6.813], [1.0, 3.208, 6.102], [10.011, 1.389, 3.28], [5.849, 7.468, 10.18], [3.58, 8.146, 2.173], [9.396, 1.894, 0.693], [3.308, 2.91, 9.572], [2.947, 5.593, 9.469], [7.374, 3.935, 2.658], [8.064, 7.632, 1.501], [9.803, 9.547, 7.26], [8.9, 2.415, 8.678], [4.477, 4.368, 0.922], [0.78, 8.536, 9.627], [3.348, 9.157, 4.818], [2.899, 10.028, 7.963], [1.273, 1.291, 9.454], [9.785, 5.846, 7.189], [4.803, 6.299, 4.859], [5.172, 1.045, 7.696], [1.422, 4.109, 3.038], [7.099, 3.105, 10.401], [1.794, 7.202, 3.908], [7.643, 0.574, 2.152], [9.338, 4.461, 0.152], [9.546, 5.395, 2.996], [5.373, 8.536, 7.708], [4.404, 3.529, 3.655], [8.967, 3.851, 4.944], [5.254, 4.64, 8.954], [2.492, 1.456, 1.226], [7.96, 10.262, 5.625], [1.998, 6.577, 6.967], [7.083, 5.221, 7.111], [7.423, 9.711, 9.468], [5.014, 0.388, 2.905], [3.727, 1.616, 5.232], [4.298, 3.8, 6.461], [1.242, 3.67, 0.325], [7.464, 5.978, 4.398], [4.498, 10.083, 10.348], [8.157, 6.699, 9.028]], "Si": [[2.015, 2.319, 10.471], [8.258, 6.243, 7.426], [8.246, 4.683, 3.771], [8.722, 3.0, 10.205], [2.671, 8.54, 3.478], [3.97, 4.423, 9.905], [4.723, 2.941, 5.133], [6.105, 6.798, 4.012], [9.22, 0.835, 1.971], [8.801, 8.961, 6.092]], "Ti": [[6.847, 8.15, 8.872], [4.61, 10.066, 8.528], [0.303, 4.659, 1.663]]}}, "structure_relaxed_by_dft": {"cubic_cell_side_angstrom": 10.523, "positions_angstrom": {"La": [[5.541, 10.344, 5.076], [6.516, 3.048, 7.788], [0.58, 5.238, 5.304], [6.115, 9.026, 1.595], [2.501, 1.903, 7.262], [2.023, 1.494, 3.565], [4.325, 6.148, 7.162], [2.347, 9.631, 0.502], [9.708, 10.373, 9.481], [0.719, 6.278, 9.194], [3.498, 5.6, 2.701], [7.086, 5.62, 0.612], [9.942, 7.931, 2.601], [5.8, 2.285, 1.97], [9.57, 1.7, 5.621], [1.464, 8.855, 6.331]], "O": [[9.953, 10.052, 1.351], [6.203, 2.341, 5.314], [1.648, 9.648, 2.87], [1.084, 0.609, 5.678], [5.739, 6.431, 2.424], [6.391, 8.397, 3.993], [0.901, 6.228, 1.244], [9.778, 8.311, 5.012], [7.852, 7.8, 6.818], [0.968, 3.231, 6.151], [10.021, 1.448, 3.247], [5.855, 7.454, 10.158], [3.6, 8.135, 2.186], [9.362, 1.857, 0.647], [3.266, 2.942, 9.545], [2.95, 5.623, 9.492], [7.389, 3.92, 2.644], [8.096, 7.602, 1.481], [9.799, 9.542, 7.29], [8.883, 2.398, 8.643], [4.473, 4.359, 0.905], [0.783, 8.505, 9.678], [3.371, 9.155, 4.82], [2.897, 9.996, 7.941], [1.315, 1.214, 9.528], [9.784, 5.89, 7.178], [4.809, 6.347, 4.828], [5.118, 1.078, 7.747], [1.434, 4.115, 3.059], [7.082, 3.086, 10.36], [1.82, 7.216, 3.944], [7.634, 0.584, 2.176], [9.312, 4.434, 0.122], [9.55, 5.382, 2.983], [5.382, 8.56, 7.687], [4.371, 3.506, 3.649], [8.954, 3.864, 4.961], [5.234, 4.636, 8.936], [2.608, 1.493, 1.241], [7.949, 10.283, 5.665], [2.009, 6.584, 6.978], [7.067, 5.273, 7.143], [7.403, 9.67, 9.558], [5.013, 0.373, 2.904], [3.698, 1.609, 5.242], [4.281, 3.814, 6.432], [1.2, 3.609, 0.363], [7.462, 5.974, 4.383], [4.514, 10.058, 10.321], [8.198, 6.747, 9.036]], "Si": [[2.035, 2.305, 10.492], [8.257, 6.282, 7.439], [8.247, 4.682, 3.764], [8.701, 2.979, 10.169], [2.695, 8.541, 3.483], [3.957, 4.435, 9.899], [4.699, 2.925, 5.126], [6.115, 6.805, 3.973], [9.208, 0.853, 1.971], [8.795, 8.983, 6.116]], "Ti": [[6.855, 8.151, 8.878], [4.597, 10.066, 8.508], [0.31, 4.632, 1.689]]}}, "run_times": ["a learned potential's quench at 7 K/ps in LAMMPS, 4 melts to a run, 4 runs (398 to 403 atoms): 2,834 to 3,380 s each on 4 vCPUs (AMD EPYC, Intel Xeon).", "a learned potential's quench of 6 small cells in LAMMPS (79 atoms): 207 s on 4 vCPUs (AMD EPYC).", "r²SCAN relaxation, 6 runs (79 to 82 atoms): 39 to 89 s each on 16 vCPUs (AMD EPYC, Intel Xeon).", "r²SCAN single point, 6 runs (79 to 82 atoms): 6 to 29 s each on 16 vCPUs (AMD EPYC, Intel Xeon).", "HSE06 single point, 6 runs (79 to 82 atoms): 14 to 40 s each on 16 vCPUs (AMD EPYC, Intel Xeon)."]}